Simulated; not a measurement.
{"material": "amorphous Si₅₇Al₄₃ oxide", "family": "silicate, aluminate and oxynitride glasses", "design": {"Al": 43, "Mg": 0, "Sr": 0, "La": 0, "Y": 0, "Sc": 0, "Ta": 0, "Ti": 0, "nitrogen": 0}, "nominal_atomic_percent": {"Si": 20.47, "Al": 15.44, "O": 64.09}, "method": "One small cell of this glass, which a learned potential quenched from the melt. r²SCAN in the DFT code relaxed the atoms without spin, in a cell whose volume the potential had set, and HSE06 was run on the result. A gap lies between a cell's highest filled and lowest empty levels at Γ, so tail and defect states count. The formation energy is from the elements' crystals and O₂ and N₂ molecules, with no correction. The quench is many orders of magnitude faster than any real melt's, and the glass has no hydrogen or pores, so a deposited film may be denser or lighter. This composition may crystallise or unmix when it is really melted.", "check_against_measurements": "None of these values has been checked against measurements.", "atoms_in_the_cell": {"Al": 12, "O": 50, "Si": 16}, "shows_crystalline_order": false, "formation_energy_ev_per_atom": -2.97, "r2scan_gap_ev": 4.586, "hse06_gap_ev": 5.702, "relaxation": {"converged": true, "steps": 5, "energy_change_ev": -0.081, "largest_force_left_ev_per_angstrom": 0.016}, "structure_from_the_learned_potential": {"cubic_cell_side_angstrom": 10.276, "positions_angstrom": {"Al": [[0.872, 0.173, 1.47], [8.796, 3.405, 3.087], [7.556, 0.99, 8.449], [2.015, 1.555, 9.723], [7.067, 3.588, 7.73], [6.068, 8.529, 2.124], [6.302, 8.727, 5.257], [3.618, 7.395, 6.617], [6.886, 3.491, 0.422], [9.403, 8.665, 5.214], [9.795, 3.037, 0.608], [1.225, 7.024, 4.475]], "O": [[0.795, 3.738, 6.948], [5.62, 2.591, 4.627], [1.233, 5.461, 3.83], [5.361, 3.409, 1.26], [3.787, 5.248, 0.217], [5.434, 3.901, 8.449], [4.94, 8.606, 6.556], [1.514, 6.027, 1.275], [1.902, 1.587, 8.019], [2.36, 10.267, 0.46], [8.228, 2.875, 1.464], [2.301, 7.915, 7.524], [3.104, 7.82, 0.027], [4.986, 5.296, 4.093], [10.206, 3.84, 9.454], [7.371, 2.527, 9.26], [6.484, 9.961, 8.17], [0.038, 8.521, 8.553], [4.862, 9.455, 1.23], [0.515, 1.591, 0.486], [1.605, 1.823, 5.366], [4.015, 9.796, 8.883], [4.732, 0.947, 6.669], [7.845, 8.089, 5.537], [8.847, 6.681, 1.707], [9.948, 10.264, 5.384], [0.043, 3.948, 2.095], [2.779, 3.921, 2.216], [3.181, 2.652, 10.251], [4.145, 5.899, 7.142], [0.36, 7.545, 5.958], [6.411, 0.122, 4.882], [8.148, 7.739, 9.789], [3.657, 6.879, 2.358], [3.394, 3.412, 6.643], [8.774, 0.132, 9.331], [10.14, 8.03, 3.58], [7.49, 5.089, 0.022], [7.766, 8.971, 2.516], [7.143, 1.936, 6.826], [9.978, 9.04, 1.008], [0.389, 6.004, 8.079], [6.034, 4.411, 6.218], [0.96, 0.458, 3.136], [9.539, 2.256, 4.097], [5.448, 7.954, 3.834], [3.085, 7.187, 4.846], [8.557, 4.43, 7.478], [6.254, 7.062, 1.237], [7.51, 4.304, 3.863]], "Si": [[1.944, 2.603, 6.764], [7.62, 6.569, 0.574], [3.696, 9.324, 0.137], [9.232, 8.926, 9.655], [1.409, 4.807, 2.381], [4.995, 9.924, 7.629], [5.999, 1.42, 5.703], [0.786, 7.464, 7.594], [4.583, 4.386, 7.191], [10.07, 4.48, 7.994], [0.368, 1.158, 4.502], [4.325, 6.724, 3.785], [9.137, 8.167, 2.256], [6.09, 4.158, 4.579], [3.042, 6.487, 0.896], [3.835, 3.748, 0.914]]}}, "structure_relaxed_by_dft": {"cubic_cell_side_angstrom": 10.276, "positions_angstrom": {"Al": [[0.879, 0.2, 1.468], [8.774, 3.377, 3.095], [7.557, 0.996, 8.439], [1.997, 1.6, 9.698], [7.074, 3.594, 7.721], [6.081, 8.52, 2.113], [6.31, 8.72, 5.259], [3.628, 7.384, 6.637], [6.878, 3.482, 0.41], [9.387, 8.67, 5.22], [9.777, 3.05, 0.594], [1.214, 7.014, 4.479]], "O": [[0.8, 3.762, 6.926], [5.606, 2.579, 4.625], [1.237, 5.459, 3.82], [5.36, 3.419, 1.255], [3.797, 5.269, 0.208], [5.455, 3.892, 8.466], [4.946, 8.599, 6.566], [1.496, 6.022, 1.252], [1.862, 1.592, 7.997], [2.373, 0.023, 0.457], [8.22, 2.857, 1.465], [2.301, 7.9, 7.532], [3.073, 7.837, 0.056], [4.981, 5.287, 4.083], [10.257, 3.829, 9.447], [7.41, 2.537, 9.251], [6.5, 9.948, 8.161], [0.042, 8.551, 8.531], [4.871, 9.454, 1.233], [0.517, 1.608, 0.491], [1.606, 1.835, 5.356], [4.027, 9.78, 8.894], [4.728, 0.939, 6.681], [7.843, 8.071, 5.547], [8.852, 6.676, 1.713], [9.952, 10.26, 5.396], [0.026, 3.952, 2.101], [2.765, 3.932, 2.173], [3.198, 2.679, 10.194], [4.145, 5.892, 7.178], [0.356, 7.542, 5.96], [6.425, 0.116, 4.903], [8.16, 7.74, 9.802], [3.624, 6.864, 2.369], [3.398, 3.411, 6.685], [8.772, 0.133, 9.336], [10.149, 8.038, 3.584], [7.52, 5.077, 0.021], [7.777, 8.961, 2.524], [7.136, 1.936, 6.823], [9.983, 9.049, 1.009], [0.375, 6.014, 8.102], [6.033, 4.405, 6.225], [0.947, 0.449, 3.14], [9.528, 2.247, 4.118], [5.451, 7.942, 3.826], [3.088, 7.183, 4.865], [8.564, 4.434, 7.479], [6.263, 7.058, 1.226], [7.487, 4.29, 3.853]], "Si": [[1.939, 2.617, 6.753], [7.635, 6.555, 0.572], [3.693, 9.332, 0.147], [9.231, 8.929, 9.65], [1.397, 4.804, 2.362], [5.009, 9.927, 7.633], [5.987, 1.417, 5.706], [0.783, 7.461, 7.602], [4.592, 4.379, 7.214], [10.078, 4.48, 7.988], [0.367, 1.156, 4.513], [4.318, 6.721, 3.782], [9.15, 8.159, 2.259], [6.079, 4.149, 4.59], [3.021, 6.481, 0.896], [3.836, 3.761, 0.884]]}}, "run_times": ["a learned potential's quench at 7 K/ps in LAMMPS, 4 melts to a run, 4 runs (401 atoms): 3,270 to 5,185 s each on 4 vCPUs (AMD EPYC, Intel Xeon).", "a learned potential's quench of 6 small cells in LAMMPS (78 atoms): 271 s on 4 vCPUs (AMD EPYC).", "r²SCAN relaxation, 6 runs (78 atoms): 25 to 45 s each on 16 vCPUs (AMD EPYC, Intel Xeon).", "r²SCAN single point, 6 runs (78 atoms): 5 to 14 s each on 16 vCPUs (AMD EPYC, Intel Xeon).", "HSE06 single point, 6 runs (78 atoms): 13 to 21 s each on 16 vCPUs (AMD EPYC, Intel Xeon)."]}